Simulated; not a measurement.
{"formula": "FrKBr2", "space_group": "R-3m", "property": "effective masses", "method": {"name": "r²SCAN+rVV10 without spin–orbit coupling or phonons, as the bare bands' conductivity masses, averaged over each edge's carriers at 300 K", "program": "The DFT code and BoltzTraP2 26.3.1"}, "notes": ["A carrier's mass is the harmonic mean over directions.", "The distance to the next band is the least at one k-point, among the states within 0.1 eV of the edge.", "Spin–orbit coupling on its heavy atoms can change the masses markedly.", "The remaining notes are on the crystal's structure and ground state.", "Nearly all the compounds of Fr from which the hull is built are copies of like elements' compounds, so a missing competing phase is likelier than usual.", "The gap of a halide in r²SCAN+rVV10 is typically 25 to 35% too narrow, by our tests.", "With spin–orbit coupling a gap in r²SCAN+rVV10 is usually too narrow, so it needn't be nearer the real one than the gap without."], "caution": "Some of these results are doubtful; see the notes after them.", "values": {"electron_mass_mₑ": 0.37, "electron_masses_by_direction_mₑ": {"in the ab plane": 0.36, "along c": 0.38}, "electron_density_of_states_mass_mₑ": 0.36, "effective_density_of_conduction_states_at_300_K_per_cm3": 5.5e+18, "conduction_bottom_at": "Γ", "distance_to_the_next_conduction_band_eV": 1.93, "hole_mass_mₑ": 3.5, "hole_masses_by_direction_mₑ": {"in the ab plane": 4.1, "along c": 2.8}, "hole_density_of_states_mass_mₑ": 5.0, "effective_density_of_valence_states_at_300_K_per_cm3": 2.8e+20, "valence_top_at": "Γ", "distance_to_the_next_valence_band_eV": 0.0}, "structure": {"cell": {"a": 4.845, "c": 24.674}, "sites": [["Fr", "3a", 0, 0, 0], ["K", "3b", 0, 0, 0.5], ["Br", "6c", 0, 0, 0.2386]], "relaxed_in": "r²SCAN+rVV10", "starting_structure": "a guess, made by putting other elements into another crystal's structure, with its cell estimated from like compounds, by learned potentials and a fit to DFT's volumes"}, "ground_state": {"method": "r²SCAN+rVV10", "program": "dft", "energy_above_hull_meV_per_atom": 40, "magnetic_order": "none"}, "notes_on_the_results": {"on_the_method": {"known_error": "We have no test on bands as narrow as its holes', whose masses depend strongly on the functional, and whose real carriers often hop as small polarons, while in our tests the electrons' masses of 12 semiconductors were 8% off HSE06's."}}, "run_times": {"this_property": ["r²SCAN+rVV10 single point with band energies, 2 runs (4 atoms, 64 k-points): 11 s (bands at 23 k-points) and 15 s (bands at 48 k-points) on 4 vCPUs (Intel Xeon).", "r²SCAN+rVV10 single point with band energies, 4 runs (4 atoms, 64 k-points): from 8 s to 13 s (both of those: bands at 320 k-points) on 16 vCPUs (Intel Xeon), summing to 42 s.", "BoltzTraP2, band interpolation and Boltzmann transport (4 atoms, 6 bands, 570 irreducible k-points): 27 s on 4 vCPUs (AMD EPYC).", "Together these used 15 vCPU-minutes."]}}